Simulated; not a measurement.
{"formula": "Pt2SnSe6", "space_group": "C2/m", "property": "orbital make-up of the electronic states", "method": {"name": "r²SCAN+rVV10, with Löwdin's projections of the states", "program": "our DFT code", "known_error": "In our tests on 61 crystals, our DFT code and VASP agreed within 0.05 eV on a centre and 1 point on a share nine times in ten, but another choice of orbitals often changes a share by 10 to 60% of itself, and typically moves a centre by 0.1 eV, or by 0.3 for an early metal's d and 0.7 for a metal's p."}, "notes": ["Our DFT code projects the states on free atoms' orbitals, made orthogonal by Löwdin's method, and our own script averages over energy, so counts and shares are approximate.", "A shell's centre is the mean energy of the middle 80% of its filled states, over all its element's atoms, and its marks are the means around their 10% and 90% points. Its count includes its share of the bonds, so a formally empty shell has one too.", "Energies are from the valence-band top, and states are counted down to −12 eV, or −17 for Sn 5s, Sn 5p and Se 4p. A shell may have gaps between its marks, so its centre is a mean and needn't be a level. Weight in a distant band can pull a mark far out, and the centre too.", "The shares of the highest filled and the lowest empty state are means over any states that are degenerate with them. Those within 0.3 eV can differ, since a flatter band nearby can outweigh that state.", "The rest of the states lies in shells that aren't named, such as most elements' outer s, or in no orbital, as between the atoms. Most metals' empty p shells aren't projected on, so their neighbours' counts and shares take in part of that weight.", "These states are calculated without spin–orbit coupling, which would split Pt 5d, Se 4p and Sn 5p."], "caution": "The crystal's structure or ground state is in some doubt; see the notes after the results.", "values": {"filled_shells": {"Pt 5d": {"electrons_per_atom": 8.4, "centre_eV": -4.13, "lower_mark_eV": -5.9, "upper_mark_eV": -1.9}, "Sn 5s": {"electrons_per_atom": 1.3, "centre_eV": -7.85, "lower_mark_eV": -14.0, "upper_mark_eV": -4.1}, "Sn 5p": {"electrons_per_atom": 2.1, "centre_eV": null, "lower_mark_eV": null, "upper_mark_eV": -1.9}, "Se 4p": {"electrons_per_atom": 4.3, "centre_eV": -3.17, "lower_mark_eV": -6.1, "upper_mark_eV": -0.9}}, "shares_within_0.3_eV_of_the_valence_band_top_percent": {"Se 4p": 94, "Pt 5d": 3, "the rest": 2}, "shares_within_0.3_eV_of_the_conduction_band_bottom_percent": {"Se 4p": 58, "Pt 5d": 28, "Sn 5s": 3, "Sn 5p": 3, "the rest": 8}, "shares_of_the_highest_filled_state_percent": {"Se 4p": 99, "the rest": 1}, "shares_of_the_lowest_empty_state_percent": {"Se 4p": 55, "Pt 5d": 26, "Sn 5p": 6, "Sn 5s": 4, "the rest": 8}}, "structure": {"cell": {"a": 11.86, "b": 3.745, "c": 10.378, "beta": 113.6}, "sites": [["Pt", "4i", 0.3312, 0, 0.6642], ["Sn", "2a", 0, 0, 0], ["Se", "4i", 0.0136, 0, 0.2655], ["Se", "4i", 0.3229, 0, 0.4195], ["Se", "4i", 0.3217, 0, 0.9018]], "relaxed_in": "r²SCAN+rVV10", "starting_structure": "a guess, made by putting other elements into another crystal's structure, and relaxing or resizing it with learned potentials"}, "ground_state": {"method": "r²SCAN+rVV10", "program": "our DFT code", "energy_above_hull_meV_per_atom": 1, "magnetic_order": "none"}, "notes_on_the_results": {"notes": ["Part of Sn 5p lies far down, among the s bands, which pull its lower mark down to −13.6 eV, and can pull its centre too, which comes out at −5.89 eV, so neither is given as a value.", "The remaining notes are on the crystal's structure and ground state.", "At its size, the gap in r²SCAN+rVV10 is typically 20 to 40% too narrow, by our tests, and can be under half the real one."]}, "run_times": {"this_property": ["Our DFT code, r²SCAN+rVV10 single point with density of states (9 atoms, 9×9×9 k-mesh, 16×16×16 k-mesh for the density of states): 1.7 min on 16 vCPUs (AMD EPYC)."]}}